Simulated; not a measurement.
{"material": "Fd-3m Ge(111) on P2₁/m V₂O₅(001)", "family": "junctions of semiconductors and insulators", "design": {"substrate": "V2O5", "film": "Ge", "fit": 1}, "method": "One abrupt interface between two stoichiometric slabs in vacuum, at 0 K, with the film strained to the substrate. Indices are on the axes of each space group's standard setting. Each crystal was relaxed beforehand in r²SCAN+rVV10 in VASP. The learned potential PET-MAD ranked its faces and endings, and with D3 chose the arrangement, and but for magnetic metals and some other magnets set the film's thinning and inner displacements and each slab's far face, which DFT holds as they are. r²SCAN+rVV10 in our DFT code (PAW, 480 eV, dipole correction) relaxed up to 6 Å on each side of the interface, and the same atoms of each slab alone, for up to three pairs of endings. The values are those of the pair with the highest work of separation less the cost of its two cuts, which is the potential's less what the bare slabs gain in DFT. Band edges are those of the unstrained bulk crystals in HSE06, plus any spin–orbit shift from r²SCAN in VASP, lined up by the atoms' potentials in each slab's middle, and followed to the interface along any field there.", "check_against_measurements": {"summary": "The valence offsets were compared with published measurements on 103 pairs, whatever face was measured, and the conduction offsets on 40, many of them derived from measured gaps. They were 0.91 and 0.93 eV off (root mean square). Half of the valence offsets were within 0.38 eV, but 19 missed by over 1 eV, and the worst by 3.9 eV. Sorted afterwards, those with a face that is said to be made neutral by a partly filled plane, or with a warning of a field, did no better than predicting no change, and those with a gap of over 6 eV were about 1.2 eV off. The work and the dipole are unchecked. About a fifth of the library was added after this comparison: most of its magnets, ordered alloys and semimetals, every crystal of over 24 atoms, and those with Pr, Nd or a noble gas.", "properties": {"valence offset": {"bar": "missed, with a mean error in a change of 0.92 eV, against a bar of 0.35 and 1.76 for predicting no change", "least_change_taken_as_resolved": "0.95 eV"}, "conduction offset": {"bar": "missed, with a mean error in a change of 0.70 eV, against a bar of 0.35 and 1.42 for predicting no change", "least_change_taken_as_resolved": "0.95 eV"}}}, "known_limit": "Our DFT code often warns that a k-mesh, which is shifted off Γ, lacks the crystal's symmetry. For 107 bulk crystals with that warning, the HSE06 gaps were within 0.1 eV of VASP's. Its effect on the slabs is untested.", "warnings": ["Nothing tests how far the two crystals would react in time, or whether this interface could be grown. Other faces, endings or oxygen contents can give very different values."], "caution": "Some of these results are doubtful; see the notes after them.", "substrate": {"formula": "V2O5", "space_group": "P2_1/m", "lattice_lengths_A": [6.248, 3.549, 6.996], "face": "(001)", "cells_in_the_ending": 1, "outer_planes_before_relaxing": "O, VO at 1.5 Å, O₂ at 2.2 Å, V at 2.8 Å", "on_the_relaxed_bare_face": "each element's outermost atom lies at a depth of 0.0 Å for O and 1.5 Å for V", "hse06_gap_eV": 2.83, "r2scan_rvv10_gap_without_spin_orbit_coupling_eV": 1.75, "spin_orbit_coupling_included": false, "bare_ionisation_energy_eV": 9.77, "bare_electron_affinity_eV": 6.94}, "film": {"formula": "Ge", "space_group": "Fd-3m", "lattice_lengths_A": [5.658, 5.658, 5.658], "face": "(111)", "cells_in_the_ending": 1, "outer_planes_before_relaxing": "Ge, Ge at 0.8 Å", "note": "The lattice lengths are the unstrained crystal's, and the bare levels the strained film's.", "hse06_gap_eV": 0.67, "r2scan_rvv10_gap_without_spin_orbit_coupling_eV": 0.44, "spin_orbit_coupling_included": true, "bare_ionisation_energy_eV": 4.69, "bare_electron_affinity_eV": 4.02}, "fit": "3 cells of Ge(111) on 2 of V₂O₅(001), with [11-2] along [010], in 44.4 Å² and 129 atoms; the film is strained by +4.1% and +2.4% in the plane and −1.5% along its normal", "values": {"valence_offset_eV": 2.57, "conduction_offset_eV": 0.4, "work_of_separation_J_per_m2": 1.21, "shortest_distance_across_A": 1.85, "interface_dipole_eV": -2.52, "alignment": "staggered (type II), with the lower conduction edge in V₂O₅ and the higher valence edge in Ge"}, "standard_errors": {"valence_offset_eV": 0.2, "conduction_offset_eV": 0.2, "interface_dipole_eV": 0.2}, "definitions": {"valence_offset_eV": "The film's valence edge less the substrate's.", "conduction_offset_eV": "The film's conduction edge less the substrate's.", "work_of_separation_J_per_m2": "The energy to part the interface into two relaxed slabs, with the film still strained.", "shortest_distance_across_A": "The shortest distance between an atom of the substrate and one of the film.", "interface_dipole_eV": "How far joining raises the film's levels against the substrate's, from where a common vacuum level puts them.", "standard_errors": "Rough allowances for tied endings, a field in a slab, charge in r²SCAN's bands or a semimetal's gap on the k-mesh. They aren't statistical, and leave out the method's own error."}, "search": ["the learned potential PET-MAD, with D3's dispersion, relaxed 32 placings, and has a work of separation of 1.20 J/m² for this one", "V₂O₅ ends, before relaxing and in one cell of its face, in O, VO at 1.5 Å, O₂ at 2.2 Å, V at 2.8 Å", "Ge ends, before relaxing and in one cell of its face, in Ge, Ge at 0.8 Å", "the far face of Ge, away from the interface, is capped with hydrogen, which the count of atoms includes"], "other_endings": [], "bonding": "shortest distance across 1.85 Å (Ge–O, the film's atom first); contacts within 1.17 times their covalent radii and 0.7 Å of both atoms' shortest: Ge–O 4.5 per nm² at 1.85–1.86 Å", "structure": {"cell_A": [[-7.098, 0.0, 0.0], [-3.549, -6.248, 0.0], [0.0, 0.0, 57.6]], "symbols": "O O V O O V O O V O O V O O O O V O O V O O V O O V O O O O V O O V O O V O O V O O O O V O O V O O V O O V O O O O V O O V O O V O O V O O O O V O O V O O V O O V O O Ge Ge Ge Ge Ge Ge Ge Ge Ge Ge Ge Ge Ge Ge H Ge Ge Ge Ge Ge Ge Ge Ge Ge Ge Ge Ge Ge Ge H Ge Ge Ge Ge Ge Ge Ge Ge Ge Ge Ge Ge Ge Ge H", "substrate_atoms": 84, "positions_from_the_learned_potential_A": [[-4.43, -4.37, 6.7], [-4.44, -0.36, 8.08], [-4.43, -4.76, 8.2], [-6.21, -4.74, 8.81], [-4.44, -2.87, 8.94], [-4.44, -1.34, 9.5], [-6.21, -1.04, 9.96], [-4.44, -5.43, 10.44], [-6.21, -5.11, 10.89], [-6.21, -3.58, 11.41], [-4.44, -1.72, 11.59], [-6.21, -1.68, 12.19], [-6.21, -6.1, 12.32], [-4.44, -4.3, 13.69], [-6.21, -2.1, 13.7], [-4.44, -0.3, 15.07], [-4.44, -4.69, 15.21], [-6.21, -4.69, 15.81], [-4.44, -2.82, 15.97], [-4.44, -1.27, 16.5], [-6.21, -0.96, 16.97], [-4.44, -5.4, 17.41], [-6.21, -5.09, 17.88], [-6.21, -3.54, 18.41], [-4.44, -1.67, 18.57], [-6.21, -1.67, 19.17], [-6.21, -6.06, 19.31], [-4.44, -4.26, 20.68], [-6.21, -2.06, 20.69], [-4.42, -0.23, 22.1], [-4.45, -4.6, 22.2], [-6.21, -4.6, 22.84], [-4.44, -2.75, 22.96], [-4.43, -1.21, 23.48], [-6.21, -0.92, 24.0], [-4.45, -5.29, 24.46], [-6.21, -4.96, 24.88], [-6.21, -3.48, 25.55], [-4.45, -1.57, 25.57], [-6.22, -1.44, 26.08], [-6.21, -6.03, 26.34], [-6.22, -1.71, 27.76], [-7.98, -4.37, 6.7], [-0.89, -0.36, 8.08], [-7.98, -4.76, 8.2], [-9.76, -4.74, 8.81], [-7.99, -2.87, 8.94], [-0.89, -1.34, 9.5], [-2.66, -1.04, 9.96], [-7.99, -5.43, 10.44], [-9.76, -5.11, 10.89], [-2.66, -3.58, 11.41], [-7.99, -1.72, 11.59], [-2.66, -1.68, 12.19], [-9.76, -6.1, 12.32], [-7.99, -4.3, 13.69], [-2.66, -2.1, 13.7], [-0.89, -0.3, 15.07], [-7.99, -4.69, 15.21], [-9.76, -4.69, 15.81], [-7.99, -2.82, 15.97], [-0.89, -1.27, 16.5], [-2.66, -0.96, 16.97], [-7.99, -5.4, 17.41], [-9.76, -5.09, 17.88], [-2.66, -3.54, 18.41], [-7.99, -1.67, 18.57], [-2.66, -1.67, 19.17], [-9.76, -6.06, 19.31], [-7.99, -4.26, 20.68], [-2.66, -2.06, 20.69], [-0.91, -0.23, 22.1], [-7.98, -4.6, 22.2], [-2.66, -4.63, 22.8], [-7.98, -2.75, 22.96], [-0.89, -1.21, 23.48], [-2.66, -0.96, 24.02], [-7.97, -5.29, 24.46], [-9.76, -4.94, 24.79], [-2.66, -3.41, 25.34], [-7.97, -1.57, 25.57], [-2.67, -1.55, 26.08], [-9.75, -5.91, 26.29], [-2.65, -2.2, 27.66], [-4.9, -2.95, 49.36], [-6.07, -0.87, 48.63], [-6.06, -0.87, 46.18], [-7.24, -2.95, 45.41], [-7.23, -2.95, 42.96], [-4.85, -2.95, 42.19], [-4.86, -2.95, 39.74], [-6.04, -0.87, 38.98], [-6.04, -0.87, 36.52], [-7.22, -2.95, 35.76], [-7.21, -2.96, 33.29], [-4.81, -2.96, 32.58], [-4.88, -3.06, 30.16], [-6.06, -0.99, 29.46], [-4.91, -2.95, 50.9], [-1.35, -0.87, 49.36], [-6.07, -5.03, 48.63], [-6.06, -5.03, 46.18], [-3.69, -0.87, 45.41], [-3.68, -0.87, 42.96], [-1.3, -0.87, 42.19], [-1.31, -0.87, 39.74], [-6.04, -5.03, 38.98], [-6.04, -5.03, 36.52], [-3.67, -0.87, 35.76], [-3.67, -0.84, 33.3], [-1.28, -0.85, 32.57], [-1.35, -0.73, 30.14], [-5.95, -5.01, 28.93], [-1.36, -0.87, 50.9], [-8.45, -5.03, 49.36], [-2.53, -2.95, 48.63], [-2.52, -2.95, 46.18], [-3.69, -5.03, 45.41], [-3.68, -5.03, 42.96], [-8.4, -5.03, 42.19], [-8.41, -5.03, 39.74], [-2.49, -2.95, 38.98], [-2.5, -2.95, 36.52], [-3.67, -5.03, 35.76], [-3.63, -5.03, 33.31], [-8.38, -5.02, 32.39], [-8.33, -5.02, 29.84], [-2.51, -2.82, 29.4], [-8.46, -5.04, 50.9]], "relaxed_positions_A": [[-4.43, -4.37, 6.7], [-4.44, -0.36, 8.08], [-4.43, -4.76, 8.2], [-6.21, -4.74, 8.81], [-4.44, -2.87, 8.94], [-4.44, -1.34, 9.5], [-6.21, -1.04, 9.96], [-4.44, -5.43, 10.44], [-6.21, -5.11, 10.89], [-6.21, -3.58, 11.41], [-4.44, -1.72, 11.59], [-6.21, -1.68, 12.19], [-6.21, -6.1, 12.32], [-4.44, -4.3, 13.69], [-6.21, -2.1, 13.7], [-4.44, -0.3, 15.07], [-4.44, -4.69, 15.21], [-6.21, -4.69, 15.81], [-4.44, -2.82, 15.97], [-4.44, -1.27, 16.5], [-6.21, -0.96, 16.97], [-4.44, -5.4, 17.41], [-6.21, -5.09, 17.88], [-6.21, -3.54, 18.41], [-4.44, -1.67, 18.57], [-6.21, -1.67, 19.17], [-6.21, -6.06, 19.31], [-4.44, -4.26, 20.68], [-6.21, -2.06, 20.69], [-4.42, -0.25, 22.11], [-4.44, -4.59, 22.21], [-6.21, -4.63, 22.84], [-4.44, -2.77, 22.96], [-4.44, -1.22, 23.49], [-6.21, -0.94, 24.03], [-4.45, -5.34, 24.47], [-6.22, -4.98, 24.87], [-6.22, -3.5, 25.55], [-4.45, -1.59, 25.59], [-6.22, -1.49, 26.1], [-6.22, -6.04, 26.34], [-6.22, -1.71, 27.78], [-7.98, -4.37, 6.7], [-0.89, -0.36, 8.08], [-7.98, -4.76, 8.2], [-9.76, -4.74, 8.81], [-7.99, -2.87, 8.94], [-0.89, -1.34, 9.5], [-2.66, -1.04, 9.96], [-7.99, -5.43, 10.44], [-9.76, -5.11, 10.89], [-2.66, -3.58, 11.41], [-7.99, -1.72, 11.59], [-2.66, -1.68, 12.19], [-9.76, -6.1, 12.32], [-7.99, -4.3, 13.69], [-2.66, -2.1, 13.7], [-0.89, -0.3, 15.07], [-7.99, -4.69, 15.21], [-9.76, -4.69, 15.81], [-7.99, -2.82, 15.97], [-0.89, -1.27, 16.5], [-2.66, -0.96, 16.97], [-7.99, -5.4, 17.41], [-9.76, -5.09, 17.88], [-2.66, -3.54, 18.41], [-7.99, -1.67, 18.57], [-2.66, -1.67, 19.17], [-9.76, -6.06, 19.31], [-7.99, -4.26, 20.68], [-2.66, -2.06, 20.69], [-0.91, -0.25, 22.12], [-7.98, -4.59, 22.21], [-2.67, -4.66, 22.8], [-7.99, -2.77, 22.96], [-0.89, -1.22, 23.49], [-2.67, -0.97, 24.05], [-7.98, -5.34, 24.46], [-9.76, -4.97, 24.8], [-2.66, -3.45, 25.36], [-7.98, -1.58, 25.59], [-2.67, -1.57, 26.09], [-9.76, -5.95, 26.29], [-2.65, -2.18, 27.67], [-4.89, -2.95, 49.34], [-6.06, -0.87, 48.61], [-6.05, -0.87, 46.16], [-7.22, -2.95, 45.39], [-7.22, -2.95, 42.94], [-4.84, -2.95, 42.17], [-4.85, -2.95, 39.72], [-6.02, -0.87, 38.95], [-6.03, -0.87, 36.5], [-7.21, -2.95, 35.74], [-7.21, -2.96, 33.26], [-4.81, -2.97, 32.57], [-4.85, -3.05, 30.13], [-6.03, -0.97, 29.47], [-4.9, -2.96, 50.88], [-1.34, -0.87, 49.34], [-6.06, -5.04, 48.61], [-6.05, -5.03, 46.16], [-3.68, -0.87, 45.39], [-3.67, -0.87, 42.94], [-1.29, -0.87, 42.17], [-1.3, -0.87, 39.72], [-6.02, -5.03, 38.95], [-6.03, -5.03, 36.5], [-3.66, -0.87, 35.74], [-3.66, -0.85, 33.27], [-1.27, -0.85, 32.56], [-1.33, -0.72, 30.11], [-5.91, -5.0, 28.91], [-1.35, -0.87, 50.88], [-8.44, -5.04, 49.34], [-2.51, -2.95, 48.61], [-2.5, -2.95, 46.16], [-3.68, -5.03, 45.39], [-3.67, -5.03, 42.94], [-8.39, -5.03, 42.17], [-8.4, -5.03, 39.72], [-2.47, -2.95, 38.95], [-2.48, -2.95, 36.5], [-3.66, -5.03, 35.74], [-3.61, -5.03, 33.29], [-8.37, -5.03, 32.36], [-8.29, -5.02, 29.8], [-2.47, -2.82, 29.4], [-8.45, -5.04, 50.88]], "largest_force_eV_per_A": 0.025}, "notes_on_the_results": {"warnings": ["Alone, the slab of Ge has states deep in its gap, as a face that isn't fully reconstructed does. Its bare levels, the dipole and the work may therefore be far from a real surface's, and so may the line-up where the crystals hardly bond.", "In r²SCAN's narrower gaps the two crystals' bands overlap, so charge that passes between them may make the offsets too small."]}, "run_times": ["structure search with the learned potential PET-MAD and D3 (129 atoms): 214 s on 16 vCPUs (Intel Xeon).", "r²SCAN+rVV10 potentials and edges of a bulk crystal in our DFT code, 2 runs (2 to 14 atoms): 3 to 6 s each on 16 vCPUs (AMD EPYC).", "HSE06 band edges of a bulk crystal in our DFT code, 2 runs (2 to 14 atoms): 4 to 11 s each on 16 vCPUs (AMD EPYC).", "r²SCAN+rVV10 relaxation of a slab in our DFT code, 3 runs (45 to 129 atoms): 116 to 768 s each on 16 vCPUs (AMD EPYC, Intel Xeon).", "r²SCAN+rVV10 single point of a slab in our DFT code, 3 runs (45 to 129 atoms): 25 to 178 s each on 16 vCPUs (AMD EPYC)."]}